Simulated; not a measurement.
{"series": "Core-level shifts of Zn in cuprite Cu₂O", "what_changes": "its site, its partner and the charge", "about": "These values are gathered from the members' own records, and the series may have further members that aren't given here. A pair of members is compared in the methods that have both. The methods disagree on it if two put it in opposite orders, each by more than any stated margin, and it's otherwise too close to tell if one is within that margin. Signs are counted likewise. A percentage is null where the mean size is within the margin. Agreement between methods doesn't show that they're right.", "quantities": [{"quantity": "its Zn 2p shift, against the line of Zn_Cu(+1) in the same crystal, in eV", "methods_and_checks": ["Each is a ΔSCF shift in VASP, with a whole core hole, on r²SCAN's structure in a cell of 120 sites, and is positive for a higher binding energy. A small v is a vacancy. This method missed its lab check: r²SCAN's shifts of hosts' atoms were a mean 56% off those measured for the same bonds at surfaces, at interfaces and in films, mostly too large at charged defects and too small at neutral ones, and its shifts of guests were 89% off. That of Si–H in silicon had the wrong sign, and no metal's line was checked."], "members": [{"member": "Cl_O–Zn_Cu(0)", "note": "The Zn has 1 O at 1.92 Å and 2 Cu at 2.36 to 2.37 Å. With the hole in the reference the lowest empty level lies only 0.05 eV in r²SCAN above the highest filled one, at this k-point, and the far atoms feel only part of the charge that they do of a hole in the perfect crystal (66% in r²SCAN). So some charge may have fallen towards that hole, or another final state may lie close by, and this shift is less sure.", "r²SCAN": -1.21, "HSE06": -1.49}, {"member": "N_O–Zn_Cu(0)", "note": "The Zn has 1 N at 1.83 Å and 1 O at 1.86 Å. With the hole in the reference the lowest empty level lies only 0.05 eV in r²SCAN above the highest filled one, at this k-point, and the far atoms feel only part of the charge that they do of a hole in the perfect crystal (66% in r²SCAN). So some charge may have fallen towards that hole, or another final state may lie close by, and this shift is less sure.", "r²SCAN": -0.81, "HSE06": -1.08}, {"member": "Na_Cu–Zn_Cu(+1)", "note": "The Zn has 2 O at 1.83 to 1.86 Å. With the hole the lowest empty level lies only 0.12 eV in r²SCAN above the highest filled one, at this k-point. So some charge may have fallen towards that hole, or another final state may lie close by, and this shift is less sure. With the hole in the reference the lowest empty level lies only 0.05 eV in r²SCAN above the highest filled one, at this k-point, and the far atoms feel only part of the charge that they do of a hole in the perfect crystal (66% in r²SCAN). So some charge may have fallen towards that hole, or another final state may lie close by, and this shift is less sure.", "r²SCAN": -0.23, "HSE06": -0.29}, {"member": "Na_Cu–Zn_Cu(-1)", "note": "The Zn has 2 O at 2.05 Å and 4 Cu at 2.44 to 2.62 Å. With the hole in the reference the lowest empty level lies only 0.05 eV in r²SCAN above the highest filled one, at this k-point, and the far atoms feel only part of the charge that they do of a hole in the perfect crystal (66% in r²SCAN). So some charge may have fallen towards that hole, or another final state may lie close by, and this shift is less sure.", "r²SCAN": -2.22, "HSE06": -2.87}, {"member": "Zn_Cu(-1)", "note": "The Zn has 2 O at 1.98 Å and 1 Cu at 2.48 Å. With the hole the far atoms feel only part of the charge that they do of a hole in the perfect crystal (71% in r²SCAN). So some charge may have fallen towards that hole, or another final state may lie close by, and this shift is less sure. With the hole in the reference the lowest empty level lies only 0.05 eV in r²SCAN above the highest filled one, at this k-point, and the far atoms feel only part of the charge that they do of a hole in the perfect crystal (66% in r²SCAN). So some charge may have fallen towards that hole, or another final state may lie close by, and this shift is less sure.", "r²SCAN": -2.37, "HSE06": -3.15}, {"member": "Zn_Cu–H_i(0)", "note": "The Zn has 1 H at 1.62 Å and 2 O at 1.91 to 1.95 Å. With the hole in the reference the lowest empty level lies only 0.05 eV in r²SCAN above the highest filled one, at this k-point, and the far atoms feel only part of the charge that they do of a hole in the perfect crystal (66% in r²SCAN). So some charge may have fallen towards that hole, or another final state may lie close by, and this shift is less sure.", "r²SCAN": -1.08, "HSE06": -1.37}, {"member": "Zn_Cu–Zn_Cu(0)", "note": "The Zn has 2 O at 1.96 Å and 1 Zn at 2.34 Å. With the hole in the reference the lowest empty level lies only 0.05 eV in r²SCAN above the highest filled one, at this k-point, and the far atoms feel only part of the charge that they do of a hole in the perfect crystal (66% in r²SCAN). So some charge may have fallen towards that hole, or another final state may lie close by, and this shift is less sure.", "r²SCAN": -1.46, "HSE06": -1.89}, {"member": "Zn_Cu–v_Cu(0)", "note": "The Zn has 4 O at 2.02 Å. With the hole in the reference the lowest empty level lies only 0.05 eV in r²SCAN above the highest filled one, at this k-point, and the far atoms feel only part of the charge that they do of a hole in the perfect crystal (66% in r²SCAN). So some charge may have fallen towards that hole, or another final state may lie close by, and this shift is less sure.", "r²SCAN": -1.16, "HSE06": -1.55}, {"member": "Zn_Cu–v_O(+1)", "note": "The Zn has 1 O at 1.93 Å and 3 Cu at 2.46 to 2.48 Å. With the hole in the reference the lowest empty level lies only 0.05 eV in r²SCAN above the highest filled one, at this k-point, and the far atoms feel only part of the charge that they do of a hole in the perfect crystal (66% in r²SCAN). So some charge may have fallen towards that hole, or another final state may lie close by, and this shift is less sure.", "r²SCAN": -0.29, "HSE06": -0.34}, {"member": "Zn_Cu–v_O(-1)", "note": "The Zn has 1 O at 2.01 Å and 2 Cu at 2.44 to 2.58 Å. With the hole the far atoms feel only part of the charge that they do of a hole in the perfect crystal (63% in r²SCAN). So some charge may have fallen towards that hole, or another final state may lie close by, and this shift is less sure. With the hole in the reference the lowest empty level lies only 0.05 eV in r²SCAN above the highest filled one, at this k-point, and the far atoms feel only part of the charge that they do of a hole in the perfect crystal (66% in r²SCAN). So some charge may have fallen towards that hole, or another final state may lie close by, and this shift is less sure.", "r²SCAN": -2.04, "HSE06": -2.56}], "agreement": {"margin": 0.1, "HSE06 against r²SCAN": {"on_each_member's_sign": {"agree": 10, "disagree": 0}, "on_each_pair's_order": {"agree": 42, "disagree": 0, "too_close_to_tell": 3}, "mean_difference": -0.372, "mean_absolute_difference_as_percent_of_the_mean_size": 28.9, "mean_absolute_difference_in_changes_between_members_as_percent_of_their_mean_size": 31.2}}}]}